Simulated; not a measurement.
{"formula": "Ag3Sb2F18", "space_group": "P2_1/c", "property": "orbital make-up of the electronic states", "method": {"name": "r²SCAN+rVV10, with Löwdin's projections of the states", "program": "our DFT code", "known_error": "In our tests on 61 crystals, our DFT code and VASP agreed within 0.05 eV on a centre and 1 point on a share nine times in ten, but another choice of orbitals often changes a share by 10 to 60% of itself, and typically moves a centre by 0.1 eV, or by 0.3 for an early metal's d and 0.7 for a metal's p."}, "notes": ["Our DFT code projects the states on free atoms' orbitals, made orthogonal by Löwdin's method, and our own script averages over energy, so counts and shares are approximate.", "A shell's centre is the mean energy of the middle 80% of its filled states, over all its element's atoms, and its marks are the means around their 10% and 90% points. Its count includes its share of the bonds, so a formally empty shell has one too.", "What a shell has below the lowest energy that is counted, as in the 2s bands of N, O and F, is left out, so its count can be short.", "Energies are from the valence-band top, and states are counted down to −12 eV, or −17 for Sb 5s. A shell may have gaps between its marks, so its centre is a mean and needn't be a level. Weight in a distant band can pull a mark far out, and the centre too.", "The shares of the highest filled and the lowest empty state are means over any states that are degenerate with them. Those within 0.3 eV can differ, since a flatter band nearby can outweigh that state.", "The rest of the states lies in shells that aren't named, such as most elements' outer s, or in no orbital, as between the atoms. Most metals' empty p shells aren't projected on, so their neighbours' counts and shares take in part of that weight.", "These states are calculated without spin–orbit coupling, which would split Sb 5p.", "The remaining notes are on the crystal's structure and ground state.", "Without a U, the gap in r²SCAN+rVV10 of a compound with moments on an open d shell can be several times too narrow.", "r²SCAN+rVV10 can choose the wrong magnetic order, or give one to a crystal that really has none."], "values": {"filled_shells": {"Ag 4d": {"electrons_per_atom": 9.0, "centre_eV": -2.81, "lower_mark_eV": -5.6, "upper_mark_eV": -0.7}, "Sb 5s": {"electrons_per_atom": 0.6, "centre_eV": -7.93, "lower_mark_eV": -8.1, "upper_mark_eV": -6.4}, "Sb 5p": {"electrons_per_atom": 0.8, "centre_eV": -4.51, "lower_mark_eV": -5.8, "upper_mark_eV": -2.6}, "F 2p": {"electrons_per_atom": 5.6, "centre_eV": -2.62, "lower_mark_eV": -5.2, "upper_mark_eV": -1.0}}, "shares_within_0.3_eV_of_the_valence_band_top_percent": {"Ag 4d": 52, "F 2p": 45, "the rest": 3}, "shares_within_0.3_eV_of_the_conduction_band_bottom_percent": {"Ag 4d": 53, "F 2p": 44, "the rest": 3}, "shares_of_the_highest_filled_state_percent": {"F 2p": 50, "Ag 4d": 47, "the rest": 3}, "shares_of_the_lowest_empty_state_percent": {"Ag 4d": 53, "F 2p": 44, "the rest": 3}}, "structure": {"cell": {"a": 8.691, "b": 8.309, "c": 9.967, "beta": 120.62}, "sites": [["Ag", "2a", 0, 0, 0], ["Ag", "4e", 0.1766, 0.1686, 0.3694], ["Sb", "4e", 0.3569, 0.6307, 0.2184], ["F", "4e", 0.1066, 0.2103, 0.6889], ["F", "4e", 0.1443, 0.5215, 0.7437], ["F", "4e", 0.1558, 0.6337, 0.2444], ["F", "4e", 0.1945, 0.1365, 0.9865], ["F", "4e", 0.2116, 0.0222, 0.5435], ["F", "4e", 0.2395, 0.7082, 0.5652], ["F", "4e", 0.4461, 0.0486, 0.8481], ["F", "4e", 0.4646, 0.1159, 0.3338], ["F", "4e", 0.4818, 0.7198, 0.8793]], "relaxed_in": "r²SCAN+rVV10", "starting_structure": "a guess, made by putting other elements into another crystal's structure, and relaxing or resizing it with learned potentials"}, "ground_state": {"method": "r²SCAN+rVV10", "program": "our DFT code", "energy_above_hull_meV_per_atom": 0, "magnetic_order": "antiferromagnetic"}, "run_times": {"this_property": ["Our DFT code, r²SCAN+rVV10 single point with density of states (46 atoms, 4×4×4 k-mesh, 7×7×7 k-mesh for the density of states, spin-polarised): 6.0 min on 16 vCPUs (AMD EPYC)."]}}